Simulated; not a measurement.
{"formula": "K2LuIrO6", "space_group": "Fm-3m", "property": "plasma frequency and Fermi velocity", "method": {"name": "r²SCAN", "program": "The DFT code and BoltzTraP2 26.3.1", "known_error": "In our tests on 28 metals, its plasma frequencies missed the measured ones by 13% in the median and were mostly too high, most of all in the magnets Fe and FeSn, at 1.7 and 2.6 times the measured."}, "notes": ["BoltzTraP2 interpolated the bands from 663 irreducible k-points. The sums over the Fermi surface are at 300 K, without spin–orbit coupling, averaged over magnetic domains. The plasma frequency is Drude's, unscreened. All electrons are taken to have one mean free path λ, which isn't calculated. Correlations that make electrons heavier are left out.", "These are the figures of the magnetic order that is given, and can change much with that order.", "The remaining notes are on the crystal's structure and ground state.", "Without a U, r²SCAN can turn an insulating oxide or halide with moments into a metal.", "The magnetic orders were compared without spin–orbit coupling, which is strong on Ir, and can change which is lowest.", "r²SCAN can give a metal moments that are too large, or that the real one lacks, and can choose the wrong order."], "structure": {"cell": {"a": 8.145}, "sites": [["K", "8c", 0.25, 0.25, 0.25], ["Lu", "4a", 0, 0, 0], ["Ir", "4b", 0.5, 0.5, 0.5], ["O", "24e", 0.2675, 0, 0]], "relaxed_in": "r²SCAN", "starting_structure": "a guess, made by putting other elements into another crystal's structure, and relaxing or resizing it with learned potentials"}, "values": {"plasma_frequency_eV": 1.61, "rms_fermi_velocity_1e5_m_per_s": 1.65, "resistivity_times_mean_free_path_1e-16_ohm_m2": 33.2}, "ground_state": {"method": "r²SCAN", "program": "dft", "energy_above_hull_meV_per_atom": 7, "magnetic_order": "antiferromagnetic"}, "notes_on_the_results": {"notes": ["On their own k-mesh, these sums have 0.49 states per eV and atom at the Fermi level."]}, "run_times": {"this_property": ["r²SCAN single point with band energies, 8 runs (20 atoms, 392 k-points, spin-polarised): from 20 s (bands at 35 k-points) to 72 s (bands at 332 k-points) on 16 vCPUs, summing to 4.6 min.", "BoltzTraP2, band interpolation and Boltzmann transport, 4 runs (20 atoms, 12 bands): from 3 s (35 irreducible k-points) to 6 s (663 irreducible k-points) on 4 vCPUs (AMD EPYC), summing to 15 s.", "Together these used 75 vCPU-minutes."]}}